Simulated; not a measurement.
{"formula": "YPtGe", "space_group": "Imm2", "property": "plasma frequency and Fermi velocity", "method": {"name": "r²SCAN", "program": "The DFT code and BoltzTraP2 26.3.1", "known_error": "In our tests on 28 metals, its plasma frequencies missed the measured ones by 13% in the median and were mostly too high, most of all in the magnets Fe and FeSn, at 1.7 and 2.6 times the measured."}, "notes": ["BoltzTraP2 interpolated the bands from 792 irreducible k-points. The sums over the Fermi surface are at 300 K, without spin–orbit coupling. The plasma frequency is Drude's, unscreened. All electrons are taken to have one mean free path λ, which isn't calculated. Correlations that make electrons heavier are left out."], "values": {"plasma_frequency_eV": 3.2, "rms_fermi_velocity_1e5_m_per_s": 5.02, "resistivity_times_mean_free_path_1e-16_ohm_m2": 26.6, "lowest_plasma_frequency_eV": 2.16, "highest_plasma_frequency_eV": 4.22, "resistivity_times_mean_free_path_along_best_axis_1e-16_ohm_m2": 14.4, "resistivity_times_mean_free_path_along_worst_axis_1e-16_ohm_m2": 53.5}, "structure": {"cell": {"a": 4.365, "b": 21.184, "c": 7.554}, "sites": [["Y", "2a", 0, 0, 0], ["Y", "2b", 0, 0.5, 0.0849], ["Y", "4d", 0, 0.1663, 0.088], ["Y", "4d", 0, 0.3316, 0.0055], ["Pt", "4d", 0, 0.0725, 0.374], ["Pt", "4d", 0, 0.2371, 0.7142], ["Pt", "4d", 0, 0.3975, 0.3775], ["Ge", "4d", 0, 0.0965, 0.7046], ["Ge", "4d", 0, 0.2703, 0.3848], ["Ge", "4d", 0, 0.4356, 0.7041]], "relaxed_in": "r²SCAN", "starting_structure": "a guess, made by putting other elements into another crystal's structure, and relaxing or resizing it with learned potentials"}, "ground_state": {"method": "r²SCAN", "program": "dft", "energy_above_hull_meV_per_atom": 0, "magnetic_order": "none"}, "notes_on_the_results": {"notes": ["The plasma frequency is 4.22 eV along a, 2.88 along c and 2.16 along b, with a root mean square of 3.20. On their own k-mesh, these sums have 0.30 states per eV and atom at the Fermi level.", "The resistivity times λ is 14.4 × 10⁻¹⁶ Ω m² along a, 40.7 along c and 53.5 along b, with a harmonic mean of 26.6."]}, "run_times": {"this_property": ["r²SCAN single point with band energies, 7 runs (18 atoms, 200 k-points): from 27 s (bands at 48 k-points) to 3.0 min (bands at 320 k-points) on 16 vCPUs, summing to 11 min.", "BoltzTraP2, band interpolation and Boltzmann transport, 4 runs (18 atoms, 9 bands): from 3 s (48 irreducible k-points) to 6 s (792 irreducible k-points) on 4 vCPUs (AMD EPYC), summing to 16 s.", "Together these used 3.0 vCPU-hours."]}}